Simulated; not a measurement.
{"formula": "Sr2ScHO3", "space_group": "P4/nmm", "property": "orbital make-up of the electronic states", "method": {"name": "r²SCAN, with Löwdin's projections of the states", "program": "our DFT code", "known_error": "In our tests on 61 crystals, our DFT code and VASP agreed within 0.05 eV on a centre and 1 point on a share nine times in ten, but another choice of orbitals often changes a share by 10 to 60% of itself, and typically moves a centre by 0.1 eV, or by 0.3 for an early metal's d and 0.7 for a metal's p."}, "notes": ["Our DFT code projects the states on free atoms' orbitals, made orthogonal by Löwdin's method, and our own script averages over energy, so counts and shares are approximate.", "A shell's centre is the mean energy of the middle 80% of its filled states, over all its element's atoms, and its marks are the means around their 10% and 90% points. Its count includes its share of the bonds, so a formally empty shell has one too.", "What a shell has below the lowest energy that is counted, as in the 2s bands of N, O and F, is left out, so its count can be short.", "Energies are from the valence-band top, and states are counted down to −12 eV. A shell may have gaps between its marks, so its centre is a mean and needn't be a level. Weight in a distant band can pull a mark far out, and the centre too.", "The shares of the highest filled and the lowest empty state are means over any states that are degenerate with them. Those within 0.3 eV can differ, since a flatter band nearby can outweigh that state.", "The rest of the states lies in shells that aren't named, such as most elements' outer s, or in no orbital, as between the atoms. Most metals' empty p shells aren't projected on, so their neighbours' counts and shares take in part of that weight.", "The empty d shell of Sr is projected on for the shares, and not for the counts.", "The d shells of Sr and Sc are wide enough to take in part of the neighbours' states, so their weight in the filled states can be too high.", "The remaining notes are on the crystal's structure and ground state.", "The gap in r²SCAN is typically 20 to 30% too narrow, by our tests."], "values": {"filled_shells": {"Sc 3d": {"electrons_per_atom": 1.3, "centre_eV": -2.12, "lower_mark_eV": -2.9, "upper_mark_eV": -1.2}, "O 2p": {"electrons_per_atom": 5.2, "centre_eV": -1.57, "lower_mark_eV": -2.7, "upper_mark_eV": -0.5}, "H 1s": {"electrons_per_atom": 1.6, "centre_eV": -1.06, "lower_mark_eV": -2.6, "upper_mark_eV": -0.2}}, "shares_within_0.3_eV_of_the_valence_band_top_percent": {"O 2p": 56, "H 1s": 31, "Sr 4d": 10, "the rest": 2}, "shares_within_0.3_eV_of_the_conduction_band_bottom_percent": {"Sr 4d": 73, "Sc 3d": 5, "O 2p": 2, "the rest": 19}, "shares_of_the_highest_filled_state_percent": {"O 2p": 44, "H 1s": 42, "Sr 4d": 12, "the rest": 2}, "shares_of_the_lowest_empty_state_percent": {"Sr 4d": 78, "Sc 3d": 1, "the rest": 20}}, "structure": {"origin_choice": 2, "cell": {"a": 4.052, "c": 12.995}, "sites": [["Sr", "2c", 0.25, 0.25, 0.1032], ["Sr", "2c", 0.25, 0.25, 0.3747], ["Sc", "2c", 0.25, 0.25, 0.7651], ["O", "2c", 0.25, 0.25, 0.9184], ["O", "4f", 0.75, 0.25, 0.2585], ["H", "2c", 0.25, 0.25, 0.572]], "relaxed_in": "r²SCAN", "starting_structure": "a guess, made by putting other elements into another crystal's structure, and relaxing or resizing it with learned potentials"}, "ground_state": {"method": "r²SCAN", "program": "our DFT code", "energy_above_hull_meV_per_atom": 0, "magnetic_order": "none"}, "run_times": {"this_property": ["Our DFT code, r²SCAN single point with density of states, 2 runs (14 atoms, 108 k-points, 980-point k-mesh for the density of states): 13 to 16 s each on 16 vCPUs (Intel Xeon).", "Of these, the runs added for the analysis of the shells (methods run: r²SCAN) used 4.3 vCPU-minutes.", "Of these, the runs added for the analysis of the band edges (methods run: r²SCAN) used 3.5 vCPU-minutes.", "A calculation may also rest on runs that weren't added for it."]}}